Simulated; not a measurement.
{"series": "Local modes of Si_i in SiGe, ordered as zinc blende (the real alloy is random), by charge", "what_changes": "the charge", "about": "These values are gathered from the members' own records, and the series may have further members that aren't given here. A pair of members is compared in the methods that have both. The methods disagree on it if two put it in opposite orders, each by more than any stated margin, and it's otherwise too close to tell if one is within that margin. Signs are counted likewise. A percentage is null where the mean size is within the margin. Agreement between methods doesn't show that they're right.", "quantities": [{"quantity": "the harmonic wavenumber of the highest local vibrational mode of the defect's light atoms and their neighbours, in cm⁻¹", "methods_and_checks": ["Plane-wave PAW DFT in VASP, by finite displacements, in cells of 64 to 224 sites. Each method relaxes the defect itself, on one fixed lattice. A mode counts as local only outside the host's phonon bands, so a defect with none may still vibrate faster than one whose mode lies in a gap between them. Another method's value is for the mode that is highest in r²SCAN, though it may not be that method's own highest. It's r²SCAN's value times their ratio, which may be from a smaller cell or fewer k-points. A small v is a vacancy. For modes of heavier atoms, r²SCAN passed a check against 45 measured lines in semiconductors, with none in an oxide. It found no mode for one. Its harmonic values of the rest were 2.0% off on average and 9% at worst, and its changes between defects in one host were 8% off, with the right sign in 269 of the 270 that were over 3%. HSE06 was about 2% off, and PBEsol and RPBE 3 to 4% too low."], "members": [{"member": "0", "note": "In r²SCAN it lies 14% above the host's phonon bands. The light atom with the largest share is Si (50%), which is nearest to Si at 2.35 Å and Si at 2.35 Å.", "r²SCAN": 473.0, "HSE06": 480.0, "PBEsol": 465.0, "RPBE": 474.0}, {"member": "+2", "note": "In r²SCAN it lies 1% above the host's phonon bands. It's mostly a motion of the atoms about the light ones.", "r²SCAN": 420.0, "HSE06": 425.0, "PBEsol": 412.0, "RPBE": 419.0}], "agreement": {"margin": 10.0, "all methods": {"on_each_member's_sign": {"agree": 2, "disagree": 0}, "on_each_pair's_order": {"agree": 1, "disagree": 0}}, "HSE06 against r²SCAN": {"on_each_member's_sign": {"agree": 2, "disagree": 0}, "on_each_pair's_order": {"agree": 1, "disagree": 0}, "mean_difference": 6.0, "mean_absolute_difference_as_percent_of_the_mean_size": 1.3, "mean_absolute_difference_in_changes_between_members_as_percent_of_their_mean_size": 3.8}, "PBEsol against r²SCAN": {"on_each_member's_sign": {"agree": 2, "disagree": 0}, "on_each_pair's_order": {"agree": 1, "disagree": 0}, "mean_difference": -8.0, "mean_absolute_difference_as_percent_of_the_mean_size": 1.8, "mean_absolute_difference_in_changes_between_members_as_percent_of_their_mean_size": 0.0}, "RPBE against r²SCAN": {"on_each_member's_sign": {"agree": 2, "disagree": 0}, "on_each_pair's_order": {"agree": 1, "disagree": 0}, "mean_difference": 0.0, "mean_absolute_difference_as_percent_of_the_mean_size": 0.2, "mean_absolute_difference_in_changes_between_members_as_percent_of_their_mean_size": 3.8}}}]}